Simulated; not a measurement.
{"formula": "Bi2Cu3O8", "space_group": "P2_1/c", "property": "orbital make-up of the electronic states", "method": {"name": "r²SCAN+U (U = 3 eV on Cu), with Löwdin's projections of the states", "program": "our DFT code", "known_error": "In our tests on eleven compounds of Cr to Ni, VASP's U, which acts on other orbitals than our DFT code's, gave the d states 1 to 9 points more of the valence edge, in one made the lowest empty state another band's, and moved the d states' centre up by up to 0.4 eV and the anion's p down by up to 0.6 in the five where those were compared, while another choice of orbitals often changes a share by 10 to 60% of itself."}, "notes": ["Our DFT code projects the states on free atoms' orbitals, made orthogonal by Löwdin's method, and our own script averages over energy, so counts and shares are approximate.", "A shell's centre is the mean energy of the middle 80% of its filled states, over all its element's atoms, and its marks are the means around their 10% and 90% points. Its count includes its share of the bonds, so a formally empty shell has one too.", "What a shell has below the lowest energy that is counted, as in the 2s bands of N, O and F, is left out, so its count can be short.", "Energies are from the Fermi level, and states are counted down to −12 eV, or −17 for Bi 6s. A shell may have gaps between its marks, so its centre is a mean and needn't be a level. Weight in a distant band can pull a mark far out, and the centre too.", "The U lowers the filled states of the shell that it acts on and raises the empty ones, so these figures depend on its size.", "Densities of states are of both spins, and are converged to about 5%, except beside narrow peaks and in dips. Those at the Fermi level are averaged over about 0.1 eV, so beside a steep edge they take in its tail.", "The rest of the states lies in shells that aren't named, such as most elements' outer s, or in no orbital, as between the atoms. Most metals' empty p shells aren't projected on, so their neighbours' counts and shares take in part of that weight.", "These states are calculated without spin–orbit coupling, which would split Bi 6p."], "caution": "The crystal's structure or ground state is in some doubt; see the notes after the results.", "structure": {"cell": {"a": 5.567, "b": 11.413, "c": 5.479, "beta": 110.61}, "sites": [["Bi", "4e", 0.2842, 0.0985, 0.5794], ["Cu", "2a", 0, 0, 0], ["Cu", "4e", 0.2397, 0.7389, 0.2646], ["O", "4e", -0.0007, 0.2463, 0.5684], ["O", "4e", 0.1261, 0.5418, 0.2464], ["O", "4e", 0.3197, 0.5078, 0.7603], ["O", "4e", 0.4796, 0.7517, 0.0965]], "relaxed_in": "r²SCAN+U (U = 3 eV on Cu)", "starting_structure": "a guess, made by putting other elements into another crystal's structure, and relaxing or resizing it with learned potentials"}, "values": {"filled_shells": {"Bi 6s": {"electrons_per_atom": 1.6, "centre_eV": -8.72, "lower_mark_eV": -10.5, "upper_mark_eV": -1.4}, "Bi 6p": {"electrons_per_atom": 1.2, "centre_eV": -4.4, "lower_mark_eV": -6.5, "upper_mark_eV": -2.0}, "Cu 3d": {"electrons_per_atom": 9.1, "centre_eV": -4.36, "lower_mark_eV": -6.1, "upper_mark_eV": -2.1}, "O 2p": {"electrons_per_atom": 4.9, "centre_eV": -3.29, "lower_mark_eV": -6.3, "upper_mark_eV": -1.1}}, "states_at_the_fermi_level_per_eV_per_atom": 0.34, "mean_states_per_eV_per_atom_in_ranges_from_the_fermi_level": {"−1.5 to 0 eV": 0.49, "−0.3 to 0 eV": 0.31, "0 to 0.3 eV": 0.29, "0 to 1.5 eV": 0.36}, "shares_at_the_fermi_level_percent": {"O 2p": 66, "Bi 6s": 15, "Cu 3d": 13, "Bi 6p": 3, "the rest": 4}, "states_at_the_fermi_level_per_eV_per_atom_of_its_element": {"Bi 6s": 0.33, "Bi 6p": 0.058, "Cu 3d": 0.19, "O 2p": 0.36}}, "ground_state": {"method": "r²SCAN+U", "program": "our DFT code", "energy_above_hull_meV_per_atom": 131, "magnetic_order": "none"}, "notes_on_the_results": {"notes": ["Within 1.5 eV of the Fermi level the density of states, per eV and atom and averaged over about 0.1 eV, is highest (1.18) at −1.30 eV. Within 1.5 eV of the Fermi level it is lowest (0.054) at the upper end of that range.", "The remaining notes are on the crystal's structure and ground state.", "Learned potentials relaxed some other structures of this formula and put them higher, and DFT didn't calculate them, so one may still be lower.", "The crystal comes out as a metal with its U, which suits insulators: a U favours moments, and an order of charges or orbitals that would open a gap can be missed."]}, "run_times": {"this_property": ["Our DFT code, r²SCAN+U single point with density of states (26 atoms, 147 k-points, 1,014-point k-mesh for the density of states): 2.5 min on 16 vCPUs (AMD EPYC)."]}}